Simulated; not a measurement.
{"formula": "Fr5HI4", "space_group": "I4", "property": "Bader charges", "method": {"name": "r²SCAN+rVV10, with Bader's analysis of the density", "program": "our DFT code", "known_error": "In our tests on over 100 crystals, our DFT code's and VASP's mean charges of an element differed by 0.01 e in the median, and by about 0.3 e at most, in perchlorates, where our DFT code's match a calculation with all the electrons."}, "notes": ["A Bader charge is not an oxidation state: in a salt it's usually smaller, and in an alloy it also counts how the atoms share the space.", "Our own script averages the atoms' charges, and gives any maximum of the density on a bond between two like atoms of a non-metal or metalloid to those atoms.", "The values leave out spin–orbit coupling.", "The remaining notes are on the crystal's structure and ground state.", "Nearly all the compounds of Fr from which the hull is built are copies of like elements' compounds, so a missing competing phase is likelier than usual.", "The gap in r²SCAN+rVV10 is typically 20 to 30% too narrow, by our tests."], "structure": {"cell": {"a": 11.904, "c": 7.716}, "sites": [["Fr", "2a", 0, 0, 0], ["Fr", "8c", 0.0929, 0.2668, 0.4486], ["H", "2a", 0, 0, 0.4136], ["I", "8c", 0.0856, 0.3058, 0.947]], "relaxed_in": "r²SCAN+rVV10", "starting_structure": "a guess, made by putting other elements into another crystal's structure, with its cell estimated from like compounds, by learned potentials and a fit to DFT's volumes"}, "values": {"mean_charges_e": {"Fr": 0.81, "H": -0.77, "I": -0.82}, "mean_basin_volumes_Å3": {"Fr": 48.2, "H": 26.1, "I": 62.8}}, "ground_state": {"method": "r²SCAN+rVV10", "program": "our DFT code", "energy_above_hull_meV_per_atom": 72, "magnetic_order": "none"}, "notes_on_the_results": {"notes": ["The basins leave out 5% of the cell, where the density is under 0.001 electrons per bohr³."]}, "run_times": {"this_property": ["Our DFT code, r²SCAN+rVV10 single point with Bader charges (10 atoms, 96 k-points): 2.2 min on 4 vCPUs (Intel Xeon)."]}}